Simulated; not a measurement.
{"formula": "CaCu5In", "space_group": "I-4m2", "property": "plasma frequency and Fermi velocity", "method": {"name": "r²SCAN", "program": "The DFT code and BoltzTraP2 26.3.1", "known_error": "In our tests on 28 metals, its plasma frequencies missed the measured ones by 13% in the median and were mostly too high, most of all in the magnets Fe and FeSn, at 1.7 and 2.6 times the measured."}, "notes": ["BoltzTraP2 interpolated the bands from 3272 irreducible k-points. The sums over the Fermi surface are at 300 K, without spin–orbit coupling. The plasma frequency is Drude's, unscreened. All electrons are taken to have one mean free path λ, which isn't calculated. Correlations that make electrons heavier are left out."], "values": {"plasma_frequency_eV": 4.82, "rms_fermi_velocity_1e5_m_per_s": 6.31, "resistivity_times_mean_free_path_1e-16_ohm_m2": 14.9, "lowest_plasma_frequency_eV": 4.37, "highest_plasma_frequency_eV": 5.03, "resistivity_times_mean_free_path_along_best_axis_1e-16_ohm_m2": 13.8, "resistivity_times_mean_free_path_along_worst_axis_1e-16_ohm_m2": 17.5}, "structure": {"cell": {"a": 6.531, "c": 5.107}, "sites": [["Ca", "2a", 0, 0, 0], ["Cu", "2c", 0, 0.5, 0.25], ["Cu", "8g", 0.3135, 0.3135, 0], ["In", "2d", 0, 0.5, 0.75]], "relaxed_in": "r²SCAN", "starting_structure": "a guess, made by putting other elements into a structure that a learned potential had relaxed, and scaling its cell"}, "ground_state": {"method": "r²SCAN", "program": "dft", "energy_above_hull_meV_per_atom": 99, "magnetic_order": "none"}, "notes_on_the_results": {"notes": ["The plasma frequency is 5.03 eV in the ab plane and 4.37 along c, with a root mean square of 4.82. On their own k-mesh, these sums have 0.35 states per eV and atom at the Fermi level.", "The resistivity times λ is 13.8 × 10⁻¹⁶ Ω m² in the ab plane and 17.5 along c, with a harmonic mean of 14.9."]}, "run_times": {"this_property": ["r²SCAN single point with band energies, 2 runs (7 atoms, 8×8×8 k-mesh): 29 s (bands at 75 k-points) and 47 s (bands at 196 k-points) on 4 vCPUs (Intel Xeon).", "r²SCAN single point with band energies, 9 runs (7 atoms, 8×8×8 k-mesh): from 19 s (bands at 320 k-points) to 52 s (bands at 1,188 k-points) on 16 vCPUs (Intel Xeon), summing to 4.9 min.", "BoltzTraP2, band interpolation and Boltzmann transport, 4 runs (7 atoms, 5 bands): from 11 s (75 irreducible k-points) to 16 s (1,188 irreducible k-points) on 4 vCPUs, summing to 50 s.", "BoltzTraP2, band interpolation and Boltzmann transport (7 atoms, 5 bands, 3,272 irreducible k-points): 49 s on 32 vCPUs (AMD EPYC).", "Together these used 1.9 vCPU-hours."]}}